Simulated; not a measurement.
{"formula": "Ba3As2O", "space_group": "Pbam", "property": "lattice thermal conductivity", "of": {"temperature_K": 300}, "method": {"name": "the phonons' Boltzmann equation with three-phonon, four-phonon and isotope scattering, and wave-like tunnelling between branches, on forces from r²SCAN+rVV10", "program": "The DFT code, phono3py 4.13 and FourPhonon 1.3, with our own scripts for the force constants", "known_error": "In our test of r²SCAN near 300 K on 44 crystals that are bonded in three dimensions, it lay typically 13% above single crystals' measured values and 50% above polycrystals', and one in ten was off by a factor of 2."}, "notes": ["The crystal is taken as perfectly ordered, and any mixing of its elements on one kind of site, as in a solid solution, would usually lower the conductivity, and greatly if their masses differ widely.", "The conductivity is a mean over directions, for the perfect lattice as it is at 0 K, whether or not that survives to this temperature.", "The force constants were fitted to the forces in 58 randomly displaced supercells, with Born charges found by perturbation theory with r²SCAN.", "The strongest bonds set the cubic forces' share, which says little of a loosely held atom.", "The carriers' medians are weighted by the heat that each mode carries, and that of the free path needn't be the product of the other two. These medians follow whichever modes still carry the heat, so more scattering can raise them.", "Branches are counted from the lowest at each wavevector.", "The phonons' mesh has 275 wavevectors, and a listed mode's share of the heat is that of all its equivalent wavevectors together. The modes nearest Γ also stand for the longer waves that the mesh misses, so their shares, and those of the lowest frequencies, depend on the mesh.", "Tunnelling between branches is in the conductivity, and is left out of the shares of the heat and of the medians.", "An element's sites are numbered in the order in which the structure lists them.", "Wavevectors q are in the reciprocal axes of the conventional cell."], "caution": "The crystal's structure or ground state is in some doubt; see the notes after the results.", "values": {"conductivity_W_per_m_K": 0.98, "conductivity_by_axis_W_per_m_K": {"a": 0.8, "b": 0.72, "c": 1.4}, "isotopically_pure_conductivity_W_per_m_K": 0.99, "conductivity_in_100_nm_grains_W_per_m_K": 0.87, "conductivity_by_axis_within_one_100_nm_grain_W_per_m_K": {"a": 0.7, "b": 0.63, "c": 1.3}, "frequency_below_which_heat_is_carried_in_100_nm_grains_cm-1": {"50%": 52, "90%": 339}, "percent_of_heat_by_the_lowest_three_branches_in_100_nm_grains": 34, "lattice_thermal_diffusivity_mm2_per_s": 0.71, "isochoric_heat_capacity_MJ_per_m3_K": 1.39, "heat_carriers": {"median_free_path_nm": 5.5, "median_speed_km_per_s": 1.9, "median_lifetime_ps": 3.7, "percent_of_heat_capacity_that_carries_half_the_heat": 2.3}, "frequency_below_which_heat_is_carried_cm-1": {"50%": 43, "90%": 329}, "percent_of_heat_by_frequency_cm-1": {"0 to 50": 55, "50 to 100": 17, "100 to 150": 6, "150 to 200": 0, "200 to 250": 6, "250 to 300": 2, "300 to 350": 8, "350 to 400": 5}, "percent_of_heat_by_branch": {"1": 14, "2": 19, "3": 9, "4": 5, "5": 3, "6": 2, "7 to 72": 49}, "modes_that_carry_the_most_heat": [{"branch": 1, "at": "q = (0, 0, 1/11)", "equivalent_wavevectors": 2, "frequency_cm-1": 14, "speed_km_per_s": 2.3, "lifetime_ps": 43, "percent_of_heat": 2.5}, {"branch": 2, "at": "q = (0, 1/5, 0)", "equivalent_wavevectors": 2, "frequency_cm-1": 13, "speed_km_per_s": 2.2, "lifetime_ps": 48, "percent_of_heat": 2.5}, {"branch": 2, "at": "q = (1/5, 0, 0)", "equivalent_wavevectors": 2, "frequency_cm-1": 13, "speed_km_per_s": 2.3, "lifetime_ps": 40, "percent_of_heat": 2.2}, {"branch": 2, "at": "q = (0, 0, 1/11)", "equivalent_wavevectors": 2, "frequency_cm-1": 14, "speed_km_per_s": 2.3, "lifetime_ps": 36, "percent_of_heat": 2.1}, {"branch": 2, "at": "q = (1/5, 1/5, 0)", "equivalent_wavevectors": 4, "frequency_cm-1": 18, "speed_km_per_s": 2.2, "lifetime_ps": 23, "percent_of_heat": 2.1}, {"branch": 3, "at": "q = (1/5, 0, 0)", "equivalent_wavevectors": 2, "frequency_cm-1": 19, "speed_km_per_s": 3.2, "lifetime_ps": 16, "percent_of_heat": 1.7}, {"branch": 3, "at": "q = (1/5, 1/5, 0)", "equivalent_wavevectors": 4, "frequency_cm-1": 26, "speed_km_per_s": 3.0, "lifetime_ps": 9.2, "percent_of_heat": 1.5}, {"branch": 2, "at": "q = (1/5, 1/5, 1/11)", "equivalent_wavevectors": 8, "frequency_cm-1": 20, "speed_km_per_s": 1.9, "lifetime_ps": 12, "percent_of_heat": 1.4}], "heat_capacity_weighted_anharmonic_linewidth_percent_of_frequency": 3.6, "cubic_forces_at_classical_thermal_displacements_percent_of_harmonic": 22, "four_phonon_percent_of_heat_carrying_phonons_scattering": 9, "tunnelling_percent_of_conductivity": 22}, "structure": {"cell": {"a": 11.675, "b": 11.767, "c": 5.001}, "sites": [["Ba", "4g", 0.0178, 0.1754, 0], ["Ba", "4g", 0.1798, 0.5063, 0], ["Ba", "4h", 0.2415, 0.7453, 0.5], ["As", "4h", 0.0131, 0.3953, 0.5], ["As", "4h", 0.1054, 0.9887, 0.5], ["O", "4g", 0.2359, 0.2099, 0]], "relaxed_in": "r²SCAN+rVV10", "starting_structure": "a guess, made by putting other elements into another crystal's structure, and relaxing or resizing it with learned potentials"}, "ground_state": {"method": "r²SCAN+rVV10", "program": "dft", "energy_above_hull_meV_per_atom": 0, "magnetic_order": "none"}, "notes_on_the_results": {"notes": ["The conductivity would be 8% higher without four-phonon scattering, and unchanged in the relaxation-time approximation.", "Our own correction for the longest sound waves, which phono3py's mesh samples poorly, gives 9% of the conductivity.", "The grains' walls are taken to scatter every phonon. The conductivity in grains includes 0.22 W/(m K) of tunnelling, which was calculated again with the walls' scattering added to the modes' widths. The values by axis within one grain include tunnelling.", "Tunnelling isn't calculated again for the mean values without four-phonon scattering and with one isotope of each element, but is held at 0.22 W/(m K).", "By the fitted force constants, the lowest optical mode at Γ is 27 cm⁻¹, with 55% of its kinetic energy on Ba (43% on Ba3 and 12% on Ba1) and 43% on As (34% on As2); and the lowest mode of the waves that double the cell, at q = (0, 1/2, 0), is 21 cm⁻¹, moving the atoms mostly along a, with 69% of its kinetic energy on Ba (28% on Ba3 and 22% on Ba1) and 28% on As (17% on As2 and 11% on As1). Under 40 cm⁻¹ the fit can be off by tens of cm⁻¹, and can hide a weak instability. A mode can be low because its atoms are heavy, so these shares needn't show which atom is held most loosely.", "A separate calculation of its harmonic spectrum, by frozen waves, found no imaginary mode at its own wavevectors.", "The remaining notes are on the crystal's structure and ground state.", "At its size, the gap in r²SCAN+rVV10 is typically 20 to 40% too narrow, by our tests, and can be under half the real one."]}, "run_times": {"this_property": ["Drawing of randomly displaced supercells: 2 s on 4 vCPUs (AMD EPYC).", "r²SCAN+rVV10 single point, 62 runs: from 16 s (72 atoms, 4 k-points) to 1.8 min (120 atoms, 2×2×2 k-mesh) on 16 vCPUs (AMD EPYC), summing to 45 min.", "r²SCAN DFPT permittivity and Born charges with their ground state (24 atoms, 72 k-points, further k-points of its own for the field's response): 2.2 min on 16 vCPUs (AMD EPYC).", "phono3py and FourPhonon, phonon Boltzmann transport with three-phonon scattering and randomly sampled four-phonon processes, after a fit of force constants to given forces (24 atoms, 275 three-phonon q-points): 3.9 min on 16 vCPUs (AMD EPYC).", "Together these used 14 vCPU-hours."]}}